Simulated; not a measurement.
{"reaction": "NbF5 + HN(CH3)2 → Nb(N(CH3)2)F4 + HF", "what": "Protolysis in the gas: the N(CH3)2 of HN(CH3)2 takes the place of F on Nb, and that leaves with its H.", "about": "One reaction of two uncharged molecules in the gas. The first is a precursor for atomic layer or chemical vapour deposition, a fragment of one or the product of its earlier exchanges, and the other a co-reactant, etchant, by-product or radical that it may meet. Such reactions run where doses overlap, and are only analogues of those on a surface. The reaction was listed by rule, so the same pair may react faster in another way, and its molecules may never have been made. Each is taken as a monomer, though some, such as BH3 and many of Al's, dimerise. Formulas show which atoms are joined, and no multiple bonds.", "method": {"program": "PySCF 2.15.1, in Gaussian basis sets with density fitting. Elements beyond Kr have scalar-relativistic core potentials, and lighter ones no relativity.", "search": "The learned potential OrbMol-v2 searched each molecule's shapes, conformers and spins. It sought the path from random guesses with the bonds half made, and by drawing the free molecules together, and followed each saddle down on both sides. Isomers of one complex are taken to interconvert freely.", "structures": "The lowest few forms of each molecule and the lowest path's saddles were relaxed in ωB97X-D3(BJ), in def2-TZVP with def2-SVP on C and H. So were that path's intermediates, and the reactants' complex and the deepest one where the potential binds them by over 34 kJ/mol, in one whole spin. That functional also gave the harmonic vibrations (by finite differences), the dipoles, the Mayer bond orders and the Hirshfeld charges, whose free atoms are spherical, spin-restricted Hartree–Fock ones.", "energies": "Single points on those structures in def2-TZVPD, with no counterpoise correction. ωB97M-V is the main method, and each molecule has the spin that is lowest in it. Open shells are unrestricted, and so is a singlet saddle, pair's complex or molecule with a partly filled d shell, where ωB97X-D3(BJ) finds that lower. Those states were tested for stability only in that functional, from which the others start. The d⁰ molecules of Cr, Ru and Os were tested too, unless a doubt says otherwise, but are taken as open shells only where all four functionals prefer that by 8 kJ/mol or more, since exact exchange favours it. Other singlet molecules are restricted and untested. r²SCAN has no exact exchange, and usually puts barriers too low. Spin–orbit coupling is left out, but for the levels of free O, OH and halogen atoms, which are from separate first-order PBE0 runs in our DFT code.", "CCSD(T)": "On restricted Hartree–Fock orbitals with a frozen core, in def2-TZVPP, plus MP2's change on going to def2-QZVPP. It isn't extrapolated to a complete basis. Transition metals' outer s and p shells, and the d shells of Ga to Br and In to I, are correlated in these valence bases with no counterpoise correction, which overbinds their saddles and complexes (by up to 26 kJ/mol, or 39%, in a few tests in MP2).", "thermal_terms": "Ideal gases at 1 bar, of rigid rotors with unscaled harmonic vibrations, each in one conformer. The entropy of modes under about 100 cm⁻¹ is damped by Grimme's formula. All the methods share these terms.", "rates": "Transition-state theory from the free reactants over each saddle, with Eckart's tunnelling. That is in series with their meeting, as hard spheres 5 Å across, and with the products' parting, by detailed balance with such a meeting (or for a single product, with its falling apart at kT/h). They're forward rates, in the limit of high pressure, with any complex in a steady state. An error of 10 kJ/mol changes one eightfold at 300 °C. The shared entropies' error can be tenfold too, and isn't in the spread."}, "known_errors": ["Against measurements on small molecules, ωB97M-V missed three of our five marks. Its reaction enthalpies are off by 7 kJ/mol on average (8%) in 27 cases with no transition metal, which passed, and by 20 (24%) in 14 with one, which missed. Its 16 rates of abstraction are off threefold on average, which passed. Its 12 other rates are off twentyfold, and their changes between like cases by 106%, which missed. The worst are its only two of transition metals: Ti(NMe2)4 with NH3 is ten million times too slow, for no known reason, and Fe(CO)4 with H2, which changes spin, 20,000 times too fast. Its 20 activation energies are off by 7 kJ/mol (42%), which missed. In that order CCSD(T), which lacks that Ti case, is off by 6%, 16%, elevenfold, eightfold and 21%. Four more cases have no calculated rate. Nearly all the rates are of silanes and germanes, and none is of Mo, W, Ru, Rh or Ir, nor of an exchange between centres, a silylation, an addition to an oxo or a transfer of O.", "In 47 random cases with a rate, most of them small, a separate search from other random starts gave one over ten times higher in 1 (2%), by 300,000 times, and over ten times lower in 2.", "DFT refines only the potential's lowest saddle for a stage, unless that fails. "], "molecules": {"NbF5": {"spin": "singlet", "reacting_bonds": ["Nb–F 1.87 Å, order 0.93"], "charges_e": ["Nb +1.16"], "dipole_D": 0.01, "symmetry_number": 6}, "HN(CH3)2": {"spin": "singlet", "reacting_bonds": ["H–N 1.01 Å, order 0.98"], "dipole_D": 1.07, "symmetry_number": 1}, "Nb(N(CH3)2)F4": {"spin": "singlet", "reacting_bonds": ["Nb–N 1.90 Å, order 1.15"], "charges_e": ["Nb +1.03"], "dipole_D": 4.83, "symmetry_number": 2}, "HF": {"spin": "singlet", "reacting_bonds": ["H–F 0.93 Å, order 0.97"], "dipole_D": 1.9, "symmetry_number": 1}}, "reaction_enthalpy_at_298_K_kJ_mol": {"ωB97M-V": 42.7, "PW6B95-D3(BJ)": 37.6, "PBE0-D3(BJ)": 36.9, "r²SCAN-D4": 46.9, "CCSD(T)": 28.6, "range": "18.3 kJ/mol, 47% of their mean size", "signs": "agree"}, "of_which_zero_point_kJ_mol": -9.3, "reaction_entropy_at_298_K_J_mol_K": -7.7, "ωB97M-V_reaction_free_energy_at_1_bar_kJ_mol": {"100 °C": 46.1, "200 °C": 47.3, "300 °C": 48.4, "400 °C": 49.4}, "paths": [{"whole_spin": "singlet", "tries": 128, "path": "The lowest found. A lower one may exist.", "stages": [{"saddle_between": "the reactants' complex and the products' complex, by descents in DFT", "imaginary_mode_cm-1": "108i", "enthalpy_over_the_free_reactants_at_298_K_kJ_mol": {"ωB97M-V": 36.9, "PW6B95-D3(BJ)": 36.1, "PBE0-D3(BJ)": 37.4, "r²SCAN-D4": 36.7, "CCSD(T)": 23.5, "range": "13.9 kJ/mol, 41% of their mean size", "signs": "agree"}, "of_which_zero_point_kJ_mol": -2.6, "entropy_at_298_K_J_mol_K": -151.4, "parting": ["Nb–F 2.46 Å, order 0.26", "H–N 2.17 Å, order 0.00"], "forming": ["Nb–N 1.99 Å, order 0.96", "H–F 0.94 Å, order 0.90"], "charge_on_the_first_reactants_atoms_e": -0.12, "structure_Å": "Nb 0.00 0.00 0.00; F -0.85 1.47 0.78; F -1.09 -1.07 1.10; F 1.63 0.03 0.85; F 0.33 -1.47 -1.12; F -2.12 -0.12 -1.25; C -0.30 2.53 -1.79; H -0.79 2.60 -2.78; H -1.04 2.78 -1.01; H 0.50 3.29 -1.76; N 0.26 1.20 -1.57; H -1.69 0.32 -1.96; C 1.20 0.85 -2.63; H 2.03 1.58 -2.66; H 0.71 0.85 -3.62; H 1.63 -0.15 -2.47"}], "lowest_complexes_found": [{"what": "the reactants' complex", "enthalpy_over_the_free_reactants_at_298_K_kJ_mol": {"ωB97M-V": -136.2, "PW6B95-D3(BJ)": -130.0, "PBE0-D3(BJ)": -127.1, "r²SCAN-D4": -131.5, "range": "9.1 kJ/mol, 7% of their mean size", "signs": "agree"}, "entropy_at_298_K_J_mol_K": -169.7, "parting": ["Nb–F 1.88 Å, order 0.90", "H–N 1.02 Å, order 0.94"], "forming": ["Nb–N 2.33 Å, order 0.41", "H–F 2.51 Å, order 0.00"], "charge_on_the_first_reactants_atoms_e": -0.25}]}], "rates": {"°C": [100, 200, 300, 400], "log10_rate_constant_cm3_per_molecule_and_s": {"ωB97M-V": [-19.5, -18.2, -17.4, -16.7], "PW6B95-D3(BJ)": [-19.4, -18.2, -17.3, -16.6], "PBE0-D3(BJ)": [-19.6, -18.3, -17.4, -16.7], "r²SCAN-D4": [-19.5, -18.2, -17.3, -16.7], "CCSD(T)": [-17.6, -16.8, -16.1, -15.7], "range": [2.0, 1.5, 1.3, 1.0]}, "ωB97M-V_log10_chance_per_collision": [-10.1, -8.9, -8.0, -7.4], "ωB97M-V_limited_at_300_°C_by": "a saddle", "ωB97M-V_tunnelling_factor_at_the_highest_saddle": [1.0, 1.0, 1.0, 1.0]}, "doubts": ["Some of these results are doubtful; see the notes after them."], "notes_on_the_results": {"doubts": ["At 100 °C and 1 bar a complex's free energy in ωB97M-V is 73 kJ/mol under both the free reactants' and the products'. So once collisions have cooled it the pair can be held there, and the products may come far more slowly than this rate, which counts only free reactants."]}, "run_times": ["search over shapes, conformers and spins, with the learned potential OrbMol-v2, 4 runs (2 to 14 atoms): 12 to 52 s each on 4 vCPUs (AMD EPYC).", "ωB97X-D3(BJ) relaxations and vibrations, and single points in four functionals, in PySCF, 2 runs (6 to 14 atoms): 133 to 877 s each on 8 vCPUs (AMD EPYC).", "ωB97X-D3(BJ) relaxations and vibrations, and single points in four functionals, in PySCF, 2 runs (2 to 10 atoms): 10 to 95 s each on 4 vCPUs (AMD EPYC).", "search for a reaction's path, with the learned potential OrbMol-v2, 2 runs (16 atoms): 267 to 412 s each on 16 vCPUs (AMD EPYC, Intel Xeon).", "ωB97X-D3(BJ) saddle search and vibrations, and single points in four functionals, in PySCF (16 atoms): 3,098 s on 8 vCPUs (Intel Xeon).", "ωB97X-D3(BJ) relaxation of a complex, its vibrations, and single points in four functionals, in PySCF (16 atoms): 1,442 s on 8 vCPUs (AMD EPYC).", "CCSD(T) in a triple-zeta basis, and MP2 in that and a quadruple-zeta one, in PySCF, 2 runs (14 to 16 atoms): 2,510 to 4,532 s each on 32 vCPUs (AMD EPYC).", "CCSD(T) in a triple-zeta basis, and MP2 in that and a quadruple-zeta one, in PySCF (6 atoms): 463 s on 8 vCPUs (AMD EPYC).", "CCSD(T) in a triple-zeta basis, and MP2 in that and a quadruple-zeta one, in PySCF, 2 runs (2 to 10 atoms): 4 to 91 s each on 4 vCPUs (AMD EPYC)."]}